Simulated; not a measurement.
{"material": "Cmcm ScSi(010) on Pnma InSbS₃(001)", "family": "metals on semiconductors and insulators", "design": {"substrate": "InSbS3", "film": "ScSi", "fit": 1}, "method": "One abrupt interface between two stoichiometric slabs in vacuum, at 0 K, with the film strained to the substrate. Indices are on the axes of each space group's standard setting. Each crystal was relaxed beforehand in r²SCAN+rVV10 in VASP. The learned potential PET-MAD ranked its faces and endings, and with D3 chose the arrangement, and but for magnetic metals and some other magnets set the film's thinning and inner displacements and each slab's far face, which DFT holds as they are. r²SCAN+rVV10 in our DFT code (PAW, 480 eV, dipole correction) relaxed up to 6 Å on each side of the interface, and the same atoms of each slab alone, for up to three pairs of endings. The values are those of the pair with the highest work of separation less the cost of its two cuts, which is the potential's less what the bare slabs gain in DFT. Band edges are those of the unstrained bulk crystals in HSE06, plus any spin–orbit shift from r²SCAN in VASP, lined up by the atoms' potentials in each slab's middle, and followed to the interface along any field there.", "check_against_measurements": {"summary": "The barriers were compared with published measurements on 249 pairs, whatever face was measured and with a pair's two barriers related by its measured gap, and were 0.45 eV off for electrons and 0.53 for holes (root mean square), with the largest misses on wide gaps. Their differences between two substrates under one metal beat predicting none, though for electrons only narrowly without the gaps of over 5 eV, but those between two metals on one substrate didn't: they were 0.44 eV off against 0.38, though 70% of those measured at 0.2 eV or more had the right sign. The works were compared with those of 62 pairs, mostly from liquid drops on ceramics or glass and then raised by 28% (the median by which the solid metals' calculated surface energies exceed their liquids' measured surface tensions), and were 0.76 J/m² too high on average, most of all on nitrides, SiC and diamond, and their differences were worse than predicting none (1.04 against 0.54 J/m²). The dipole is unchecked. Where two metals' barriers were calculated to differ by 0.65 eV or more, the measured difference was typically a third of that, so a ranking of metals is the calculation's, and may not hold in real contacts. The 25 electron barriers that were calculated at 0.6 eV or less, with 1.5 eV or more for holes, were 0.5 eV too low on average. About a fifth of the library was added after this comparison: most of its magnets, ordered alloys and semimetals, every crystal of over 24 atoms, and those with Pr, Nd or a noble gas. Eleven electron barriers with those metals, seven of them Cr's, were then 0.77 eV off, or 0.43 without Cr on BN, which was 2.2 eV too low. Three more were stopped unfinished.", "properties": {"electron barrier": {"bar": "missed, with an error in a change of substrate of 0.63 eV, against a bar of 0.40 and 1.31 for predicting no change", "least_change_taken_as_resolved": "0.65 eV"}, "hole barrier": {"bar": "missed, with an error in a change of substrate of 0.80 eV, against a bar of 0.40 and 1.71 for predicting no change", "least_change_taken_as_resolved": "0.8 eV"}}, "failed": {"a barrier's change between two metals on one substrate": "an error of 0.44 eV, against a bar of 0.40 and 0.38 for predicting no change", "work of separation": "an error in a change of 1.04 J/m², against a bar of 0.45 and 0.54 for predicting no change"}}, "known_limit": "Against measurements of liquid metals on crystals with a gap, this method's works of separation did worse than predicting no change. They are those of ideal, clean faces, and can be many times the measured ones, above all on diamond, SiC and nitrides.", "warnings": ["Nothing tests how far the two crystals would react in time, or whether this interface could be grown. Other faces, endings or oxygen contents can give very different values."], "caution": "Some of these results are doubtful; see the notes after them.", "substrate": {"formula": "InSbS3", "space_group": "Pnma", "lattice_lengths_A": [9.315, 3.827, 13.332], "face": "(001)", "cells_in_the_ending": 1, "outer_planes_before_relaxing": "S, Sb at 0.8 Å, S at 1.2 Å, In at 2.2 Å", "on_the_relaxed_bare_face": "each element's outermost atom lies at a depth of 0.0 Å for S, 0.9 Å for Sb and 2.0 Å for In", "hse06_gap_eV": 2.15, "r2scan_rvv10_gap_without_spin_orbit_coupling_eV": 1.7, "spin_orbit_coupling_included": true, "bare_ionisation_energy_eV": 6.54, "bare_electron_affinity_eV": 4.39}, "film": {"formula": "ScSi", "space_group": "Cmcm", "lattice_lengths_A": [3.986, 9.885, 3.663], "face": "(010)", "cells_in_the_ending": 1, "outer_planes_before_relaxing": "Sc, Si at 0.6 Å, Si at 2.2 Å, Sc at 2.8 Å", "on_the_relaxed_bare_face": "each element's outermost atom lies at a depth of 0.0 Å for Sc and 0.4 Å for Si", "note": "The lattice lengths are the unstrained crystal's, and the bare levels the strained film's.", "bare_work_function_eV": 2.65}, "fit": "5 cells of ScSi(010) on 2 of InSbS₃(001), with [100] along [010], in 71.3 Å² and 120 atoms; the film is strained by +1.7% and −4.0% in the plane and +0.9% along its normal", "values": {"electron_barrier_eV": -0.03, "hole_barrier_eV": 2.18, "work_of_separation_J_per_m2": 1.24, "shortest_distance_across_A": 2.47, "interface_dipole_eV": -1.71}, "standard_errors": {"electron_barrier_eV": 0.2, "hole_barrier_eV": 0.2, "interface_dipole_eV": 0.2}, "definitions": {"electron_barrier_eV": "The substrate's conduction edge less the Fermi level.", "hole_barrier_eV": "The Fermi level less the substrate's valence edge.", "work_of_separation_J_per_m2": "The energy to part the interface into two relaxed slabs, with the film still strained.", "shortest_distance_across_A": "The shortest distance between an atom of the substrate and one of the film.", "interface_dipole_eV": "How far joining raises the film's levels against the substrate's, from where a common vacuum level puts them.", "standard_errors": "Rough allowances for tied endings, a field in a slab, charge in r²SCAN's bands or a semimetal's gap on the k-mesh. They aren't statistical, and leave out the method's own error."}, "search": ["the learned potential PET-MAD, with D3's dispersion, relaxed 32 placings, and has a work of separation of 1.66 J/m² for this one", "InSbS₃ ends, before relaxing and in one cell of its face, in S, Sb at 0.8 Å, S at 1.2 Å, In at 2.2 Å", "ScSi ends, before relaxing and in one cell of its face, in Sc, Si at 0.6 Å, Si at 2.2 Å, Sc at 2.8 Å"], "other_endings": [], "bonding": "shortest distance across 2.47 Å (Sc–S, the film's atom first); contacts within 1.17 times their covalent radii and 0.7 Å of both atoms' shortest: Sc–S 9.8 per nm² at 2.47–2.80 Å, Si–Sb 1.4 per nm² at 2.74 Å, Sc–Sb 4.2 per nm² at 2.87–3.21 Å", "structure": {"cell_A": [[3.827, 0.0, 0.0], [0.0, 18.63, 0.0], [0.0, 0.0, 48.0]], "symbols": "S Sb S In S S In S Sb S S Sb S In S S In S Sb S S Sb S In S S In S Sb S S Sb S In S S In S Sb S S Sb S In S S In S Sb S S Sb S In S S In S Sb S Sc Si Si Sc Sc Si Si Sc Sc Si Si Sc Sc Si Si Sc Sc Si Si Sc Sc Si Si Sc Sc Si Si Sc Sc Si Si Sc Sc Si Si Sc Sc Si Si Sc Sc Si Si Sc Sc Si Si Sc Sc Si Si Sc Sc Si Si Sc Sc Si Si Sc", "substrate_atoms": 60, "positions_from_the_learned_potential_A": [[2.87, 7.65, 7.42], [0.96, 9.11, 8.35], [0.96, 4.52, 8.55], [2.87, 5.96, 9.44], [2.87, 1.45, 9.99], [0.96, 7.77, 10.41], [0.96, 3.29, 10.77], [2.88, 4.71, 11.71], [2.87, 0.22, 12.18], [0.96, 1.77, 12.91], [0.96, 6.43, 14.07], [2.87, 4.9, 14.85], [2.87, 0.03, 15.27], [0.96, 7.91, 16.22], [0.96, 3.18, 16.6], [2.87, 6.14, 17.05], [2.87, 1.4, 17.43], [0.96, 9.28, 18.38], [0.96, 4.42, 18.8], [2.87, 2.89, 19.58], [2.87, 7.54, 20.74], [0.96, 9.06, 21.37], [0.96, 4.75, 22.14], [2.87, 6.26, 23.05], [2.87, 1.76, 23.27], [0.96, 7.91, 23.7], [0.96, 3.42, 24.24], [2.87, 4.88, 25.35], [2.86, 0.09, 25.05], [0.96, 1.72, 26.18], [2.87, 16.96, 7.42], [0.96, 18.43, 8.35], [0.96, 13.84, 8.55], [2.87, 15.28, 9.44], [2.87, 10.77, 9.99], [0.96, 17.09, 10.41], [0.96, 12.61, 10.77], [2.88, 14.03, 11.71], [2.87, 9.54, 12.18], [0.96, 11.09, 12.91], [0.96, 15.74, 14.07], [2.87, 14.21, 14.85], [2.87, 9.35, 15.27], [0.96, 17.23, 16.22], [0.96, 12.49, 16.6], [2.87, 15.45, 17.05], [2.87, 10.71, 17.43], [0.96, 18.6, 18.38], [0.96, 13.73, 18.8], [2.87, 12.2, 19.58], [2.87, 16.86, 20.74], [0.95, 18.49, 21.09], [0.96, 14.26, 22.19], [2.87, 15.52, 23.33], [2.87, 10.76, 23.08], [0.96, 17.47, 23.62], [0.96, 12.2, 23.48], [2.87, 15.14, 25.79], [0.95, 9.76, 26.02], [0.95, 12.38, 25.97], [2.87, 7.18, 40.58], [0.95, 9.04, 40.07], [0.95, 7.18, 38.5], [2.86, 9.04, 37.86], [0.95, 7.18, 35.74], [2.86, 9.04, 35.12], [2.86, 7.18, 33.54], [0.95, 9.04, 32.92], [2.87, 7.15, 30.81], [0.95, 9.03, 30.18], [0.95, 7.13, 28.64], [2.87, 8.98, 28.05], [2.87, 10.9, 40.58], [0.95, 12.76, 40.07], [0.95, 10.9, 38.5], [2.86, 12.76, 37.86], [0.95, 10.9, 35.74], [2.86, 12.76, 35.12], [2.86, 10.9, 33.54], [0.95, 12.76, 32.92], [2.87, 10.93, 30.76], [0.95, 12.79, 30.11], [0.95, 10.87, 28.65], [2.87, 12.97, 27.59], [2.87, 14.63, 40.58], [0.95, 16.49, 40.07], [0.95, 14.63, 38.5], [2.86, 16.49, 37.86], [0.95, 14.63, 35.74], [2.86, 16.49, 35.12], [2.86, 14.63, 33.54], [0.95, 16.49, 32.92], [2.87, 14.62, 30.78], [0.95, 16.5, 30.18], [0.95, 14.68, 28.68], [2.87, 16.48, 27.83], [2.87, 18.35, 40.58], [0.95, 1.59, 40.07], [0.95, 18.35, 38.5], [2.86, 1.59, 37.86], [0.95, 18.35, 35.74], [2.86, 1.59, 35.12], [2.86, 18.35, 33.54], [0.95, 1.59, 32.92], [2.87, 18.36, 30.79], [0.95, 1.59, 30.14], [0.95, 18.3, 28.64], [2.87, 1.6, 27.96], [2.87, 3.45, 40.58], [0.95, 5.31, 40.07], [0.95, 3.45, 38.5], [2.86, 5.31, 37.86], [0.95, 3.45, 35.74], [2.86, 5.31, 35.12], [2.86, 3.45, 33.54], [0.95, 5.31, 32.92], [2.87, 3.44, 30.8], [0.95, 5.31, 30.19], [0.95, 3.51, 28.67], [2.87, 5.31, 27.87]], "relaxed_positions_A": [[2.87, 7.65, 7.42], [0.96, 9.11, 8.35], [0.96, 4.52, 8.55], [2.87, 5.96, 9.44], [2.87, 1.45, 9.99], [0.96, 7.77, 10.41], [0.96, 3.29, 10.77], [2.88, 4.71, 11.71], [2.87, 0.22, 12.18], [0.96, 1.77, 12.91], [0.96, 6.43, 14.07], [2.87, 4.9, 14.85], [2.87, 0.03, 15.27], [0.96, 7.91, 16.22], [0.96, 3.18, 16.6], [2.87, 6.14, 17.05], [2.87, 1.4, 17.43], [0.96, 9.28, 18.38], [0.96, 4.42, 18.8], [2.87, 2.89, 19.58], [2.87, 7.54, 20.74], [0.96, 9.01, 21.52], [0.96, 4.68, 22.09], [2.87, 6.18, 23.02], [2.87, 1.68, 23.29], [0.96, 7.83, 23.72], [0.96, 3.37, 24.23], [2.87, 4.84, 25.32], [2.86, 0.05, 25.2], [0.96, 1.74, 26.19], [2.87, 16.96, 7.42], [0.96, 18.43, 8.35], [0.96, 13.84, 8.55], [2.87, 15.28, 9.44], [2.87, 10.77, 9.99], [0.96, 17.09, 10.41], [0.96, 12.61, 10.77], [2.88, 14.03, 11.71], [2.87, 9.54, 12.18], [0.96, 11.09, 12.91], [0.96, 15.74, 14.07], [2.87, 14.21, 14.85], [2.87, 9.35, 15.27], [0.96, 17.23, 16.22], [0.96, 12.49, 16.6], [2.87, 15.45, 17.05], [2.87, 10.71, 17.43], [0.96, 18.6, 18.38], [0.96, 13.73, 18.8], [2.87, 12.2, 19.58], [2.87, 16.86, 20.74], [0.96, 18.44, 21.32], [0.96, 14.18, 22.13], [2.87, 15.46, 23.31], [2.87, 10.66, 23.2], [0.95, 17.36, 23.67], [0.96, 12.16, 23.46], [2.87, 15.13, 25.81], [0.96, 9.89, 26.26], [0.96, 12.41, 25.94], [2.87, 7.17, 40.67], [0.96, 9.04, 40.16], [0.95, 7.17, 38.59], [2.87, 9.04, 37.96], [0.96, 7.17, 35.83], [2.87, 9.04, 35.22], [2.87, 7.17, 33.63], [0.96, 9.04, 33.02], [2.87, 7.15, 30.87], [0.96, 9.02, 30.3], [0.96, 7.12, 28.64], [2.87, 9.02, 28.21], [2.87, 10.9, 40.67], [0.96, 12.76, 40.16], [0.95, 10.9, 38.59], [2.87, 12.76, 37.96], [0.96, 10.9, 35.83], [2.87, 12.76, 35.22], [2.87, 10.9, 33.63], [0.96, 12.76, 33.02], [2.87, 10.93, 30.85], [0.96, 12.81, 30.24], [0.96, 10.92, 28.8], [2.87, 12.99, 27.61], [2.87, 14.63, 40.67], [0.96, 16.49, 40.16], [0.95, 14.63, 38.59], [2.87, 16.49, 37.96], [0.96, 14.63, 35.83], [2.87, 16.49, 35.22], [2.87, 14.63, 33.63], [0.96, 16.49, 33.02], [2.87, 14.62, 30.86], [0.96, 16.5, 30.26], [0.96, 14.65, 28.75], [2.87, 16.45, 27.9], [2.87, 18.35, 40.67], [0.96, 1.58, 40.16], [0.95, 18.35, 38.59], [2.87, 1.58, 37.96], [0.96, 18.35, 35.83], [2.87, 1.59, 35.22], [2.87, 18.35, 33.63], [0.96, 1.58, 33.02], [2.87, 18.34, 30.86], [0.96, 1.58, 30.22], [0.96, 18.29, 28.68], [2.87, 1.56, 28.03], [2.87, 3.45, 40.67], [0.96, 5.31, 40.16], [0.95, 3.45, 38.59], [2.87, 5.31, 37.96], [0.96, 3.45, 35.83], [2.87, 5.31, 35.22], [2.87, 3.45, 33.63], [0.96, 5.31, 33.02], [2.87, 3.45, 30.86], [0.96, 5.3, 30.25], [0.96, 3.5, 28.72], [2.87, 5.28, 27.93]], "largest_force_eV_per_A": 0.04}, "notes_on_the_results": {"warnings": ["The Fermi level has reached r²SCAN's own conduction band, whose carriers hold it back, so the barriers are less sure. The edges are read just behind the relaxed atoms.", "A negative barrier's size isn't reliable, since the edges were corrected after the charge had settled, and the k-mesh misses the band's extremum. It means that there is little or no barrier, and that the other is about the gap.", "The joined cell has rearranged, moving an atom of Sb in InSbS₃ by 2.1 Å, and another search could end elsewhere.", "The crystals have begun to react or mix, and the values include that. These atoms have lost at least half of their shortest bonds to their own crystal, and are bonded to the other: 1 S of InSbS₃ (from In to Sc)."]}, "run_times": ["structure search with the learned potential PET-MAD and D3 (120 atoms): 178 s on 16 vCPUs (Intel Xeon).", "r²SCAN+rVV10 potentials and edges of a bulk crystal in our DFT code (20 atoms): 7 s on 16 vCPUs (Intel Xeon).", "HSE06 band edges of a bulk crystal in our DFT code (20 atoms): 15 s on 16 vCPUs (AMD EPYC).", "r²SCAN+rVV10 relaxation of a slab in our DFT code, 3 runs (60 to 120 atoms): 52 to 541 s each on 16 vCPUs (AMD EPYC, Intel Xeon).", "r²SCAN+rVV10 single point of a slab in our DFT code, 3 runs (60 to 120 atoms): 35 to 514 s each on 16 vCPUs (AMD EPYC, Intel Xeon)."]}